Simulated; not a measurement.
{"formula": "Ba5AlRh2O11", "space_group": "Pnma", "property": "orbital make-up of the electronic states", "method": {"name": "r²SCAN, with Löwdin's projections of the states", "program": "our DFT code", "known_error": "In our tests on 61 crystals, our DFT code and VASP agreed within 0.05 eV on a centre and 1 point on a share nine times in ten, but another choice of orbitals often changes a share by 10 to 60% of itself, and typically moves a centre by 0.1 eV, or by 0.3 for an early metal's d and 0.7 for a metal's p."}, "notes": ["Our DFT code projects the states on free atoms' orbitals, made orthogonal by Löwdin's method, and our own script averages over energy, so counts and shares are approximate.", "A shell's centre is the mean energy of the middle 80% of its filled states, over all its element's atoms, and its marks are the means around their 10% and 90% points. Its count includes its share of the bonds, so a formally empty shell has one too.", "What a shell has below the lowest energy that is counted, as in the 2s bands of N, O and F, is left out, so its count can be short.", "Energies are from the valence-band top, and states are counted down to −12 eV, or −17 for Ba 5p. A shell may have gaps between its marks, so its centre is a mean and needn't be a level. Weight in a distant band can pull a mark far out, and the centre too.", "The shares of the highest filled and the lowest empty state are means over any states that are degenerate with them. Those within 0.3 eV can differ, since a flatter band nearby can outweigh that state.", "The rest of the states lies in shells that aren't named, such as most elements' outer s, or in no orbital, as between the atoms. Most metals' empty p shells aren't projected on, so their neighbours' counts and shares take in part of that weight.", "The empty d shell of Ba is projected on for the shares, and not for the counts.", "The d shell of Ba is wide enough to take in part of the neighbours' states, so its weight in the filled states can be too high.", "These states are calculated without spin–orbit coupling, which would split Ba 5p.", "The remaining notes are on the crystal's structure and ground state.", "r²SCAN can choose the wrong magnetic order, or give one to a crystal that really has none."], "caution": "The crystal's structure or ground state is in some doubt; see the notes after the results.", "structure": {"cell": {"a": 18.73, "b": 5.767, "c": 11.069}, "sites": [["Ba", "4c", 0.0275, 0.25, 0.1052], ["Ba", "4c", 0.069, 0.25, 0.4729], ["Ba", "4c", 0.2479, 0.25, 0.8759], ["Ba", "4c", 0.3263, 0.25, 0.5517], ["Ba", "4c", 0.362, 0.25, 0.1945], ["Al", "4c", 0.1886, 0.25, 0.2426], ["Rh", "4c", 0.0664, 0.25, 0.793], ["Rh", "4c", 0.4357, 0.25, 0.7971], ["O", "4c", 0.1504, 0.25, 0.6901], ["O", "4c", 0.2291, 0.25, 0.1009], ["O", "4c", 0.2495, 0.25, 0.3607], ["O", "4c", 0.408, 0.25, 0.9637], ["O", "4c", 0.4699, 0.25, 0.624], ["O", "8d", 0.014, 0.0203, 0.6815], ["O", "8d", 0.1011, 0.0158, 0.9], ["O", "8d", 0.1359, 0.5006, 0.2558]], "relaxed_in": "r²SCAN", "starting_structure": "a guess, made by putting other elements into another crystal's structure, and relaxing or resizing it with learned potentials"}, "values": {"filled_shells": {"Ba 5p": {"electrons_per_atom": 5.9, "centre_eV": -11.56, "lower_mark_eV": -12.0, "upper_mark_eV": -10.4}, "Al 3p": {"electrons_per_atom": 0.8, "centre_eV": -3.57, "lower_mark_eV": -8.4, "upper_mark_eV": -2.0}, "Rh 4d": {"electrons_per_atom": 6.8, "centre_eV": -3.97, "lower_mark_eV": -6.1, "upper_mark_eV": -0.4}, "O 2p": {"electrons_per_atom": 5.1, "centre_eV": -2.82, "lower_mark_eV": -5.6, "upper_mark_eV": -1.1}}, "shares_within_0.3_eV_of_the_valence_band_top_percent": {"O 2p": 48, "Rh 4d": 44, "Ba 5d": 5, "the rest": 3}, "shares_within_0.3_eV_of_the_conduction_band_bottom_percent": {"Rh 4d": 48, "O 2p": 44, "Ba 5d": 5, "the rest": 3}, "shares_of_the_highest_filled_state_percent": {"O 2p": 55, "Rh 4d": 39, "Ba 5d": 3, "the rest": 3}, "shares_of_the_lowest_empty_state_percent": {"Rh 4d": 51, "O 2p": 40, "Ba 5d": 6, "the rest": 3}, "other_spins_edge_below_the_valence_band_top_eV": 0.36, "other_spins_edge_above_the_conduction_band_bottom_eV": 2.21, "top_and_bottom_have_opposite_spins": false}, "ground_state": {"method": "r²SCAN", "program": "our DFT code", "energy_above_hull_meV_per_atom": 0, "magnetic_order": "ferromagnetic", "kind_of_order_is_decided_in_this_method": false}, "notes_on_the_results": {"notes": ["The highest energy at which Ba 5p holds most of the states is −11.02 eV, and the next band begins 4.45 eV above that.", "The remaining notes are on the crystal's structure and ground state.", "The magnetic order is undecided, since the lowest states are too close to rank with confidence.", "Without a U, the gap in r²SCAN of a compound with moments on an open d shell can be several times too narrow.", "The ground state leaves out spin–orbit coupling, which is strong on Rh, and can change or remove the moments, and with them the order and any gap."]}, "run_times": {"this_property": ["Our DFT code, r²SCAN single point with density of states, 2 runs (76 atoms, 45 k-points, 150-point k-mesh for the density of states, spin-polarised): 15 min each on 16 vCPUs (Intel Xeon).", "Of these, the runs added for the analysis of the shells (methods run: r²SCAN) used 4.0 vCPU-hours.", "Of these, the runs added for the analysis of the band edges (methods run: r²SCAN) used 3.9 vCPU-hours.", "A calculation may also rest on runs that weren't added for it."]}}